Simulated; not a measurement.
{"material": "Pm-3m Ti₃AlC(111) on Cm InGa₃N₄(010) [wurtzite (11-20)]", "family": "metals on semiconductors and insulators", "design": {"substrate": "InGa3N4", "film": "Ti3AlC", "fit": 1}, "method": "One abrupt interface between two stoichiometric slabs in vacuum, at 0 K, with the film strained to the substrate. Indices are on the axes of each space group's standard setting. Each crystal was relaxed beforehand in r²SCAN+rVV10 in VASP. The learned potential PET-MAD ranked its faces and endings, and with D3 chose the arrangement, and but for magnetic metals and some other magnets set the film's thinning and inner displacements and each slab's far face, which DFT holds as they are. r²SCAN+rVV10 in our DFT code (PAW, 480 eV, dipole correction) relaxed up to 6 Å on each side of the interface, and the same atoms of each slab alone, for up to three pairs of endings. The values are those of the pair with the highest work of separation less the cost of its two cuts, which is the potential's less what the bare slabs gain in DFT. Band edges are those of the unstrained bulk crystals in HSE06, plus any spin–orbit shift from r²SCAN in VASP, lined up by the atoms' potentials in each slab's middle, and followed to the interface along any field there.", "check_against_measurements": {"summary": "The barriers were compared with published measurements on 249 pairs, whatever face was measured and with a pair's two barriers related by its measured gap, and were 0.45 eV off for electrons and 0.53 for holes (root mean square), with the largest misses on wide gaps. Their differences between two substrates under one metal beat predicting none, though for electrons only narrowly without the gaps of over 5 eV, but those between two metals on one substrate didn't: they were 0.44 eV off against 0.38, though 70% of those measured at 0.2 eV or more had the right sign. The works were compared with those of 62 pairs, mostly from liquid drops on ceramics or glass and then raised by 28% (the median by which the solid metals' calculated surface energies exceed their liquids' measured surface tensions), and were 0.76 J/m² too high on average, most of all on nitrides, SiC and diamond, and their differences were worse than predicting none (1.04 against 0.54 J/m²). The dipole is unchecked. Where two metals' barriers were calculated to differ by 0.65 eV or more, the measured difference was typically a third of that, so a ranking of metals is the calculation's, and may not hold in real contacts. The 25 electron barriers that were calculated at 0.6 eV or less, with 1.5 eV or more for holes, were 0.5 eV too low on average. About a fifth of the library was added after this comparison: most of its magnets, ordered alloys and semimetals, every crystal of over 24 atoms, and those with Pr, Nd or a noble gas. Eleven electron barriers with those metals, seven of them Cr's, were then 0.77 eV off, or 0.43 without Cr on BN, which was 2.2 eV too low. Three more were stopped unfinished.", "properties": {"electron barrier": {"bar": "missed, with an error in a change of substrate of 0.63 eV, against a bar of 0.40 and 1.31 for predicting no change", "least_change_taken_as_resolved": "0.65 eV"}, "hole barrier": {"bar": "missed, with an error in a change of substrate of 0.80 eV, against a bar of 0.40 and 1.71 for predicting no change", "least_change_taken_as_resolved": "0.8 eV"}}, "failed": {"a barrier's change between two metals on one substrate": "an error of 0.44 eV, against a bar of 0.40 and 0.38 for predicting no change", "work of separation": "an error in a change of 1.04 J/m², against a bar of 0.45 and 0.54 for predicting no change"}}, "known_limit": "Against measurements of liquid metals on crystals with a gap, this method's works of separation did worse than predicting no change. They are those of ideal, clean faces, and can be many times the measured ones, above all on diamond, SiC and nitrides. Our DFT code often warns that a k-mesh, which is shifted off Γ, lacks the crystal's symmetry. For 107 bulk crystals with that warning, the HSE06 gaps were within 0.1 eV of VASP's. Its effect on the slabs is untested.", "warnings": ["InGa₃N₄ is a small ordered cell, which stands for a crystal whose mixed atoms are usually disordered. Its gap and band edges may differ from a random one's by a few tenths of an eV.", "Nothing tests how far the two crystals would react in time, or whether this interface could be grown. Other faces, endings or oxygen contents can give very different values."], "caution": "Some of these results are doubtful; see the notes after them.", "substrate": {"formula": "InGa3N4", "space_group": "Cm", "lattice_lengths_A": [12.058, 3.263, 5.677], "face": "(010)", "cells_in_the_ending": 1, "outer_planes_before_relaxing": "InGa₃N₄, InGa₃N₄ at 1.6 Å", "on_the_relaxed_bare_face": "each element's outermost atom lies at a depth of 0.0 Å for N, 0.1 Å for In and 0.4 Å for Ga", "hse06_gap_eV": 2.19, "r2scan_rvv10_gap_without_spin_orbit_coupling_eV": 1.36, "spin_orbit_coupling_included": true, "bare_ionisation_energy_eV": 6.17, "bare_electron_affinity_eV": 3.99}, "film": {"formula": "Ti3AlC", "space_group": "Pm-3m", "lattice_lengths_A": [4.163, 4.163, 4.163], "face": "(111)", "cells_in_the_ending": 1, "outer_planes_before_relaxing": "Ti₃Al, C at 1.2 Å, Ti₃Al at 2.4 Å", "on_the_relaxed_bare_face": "each element's outermost atom lies at a depth of 0.0 Å for Al, 0.1 Å for Ti and 1.3 Å for C", "note": "The lattice lengths are the unstrained crystal's, and the bare levels the strained film's.", "bare_work_function_eV": 4.45}, "fit": "2 cells of Ti₃AlC(111) on 1 of InGa₃N₄(010), with [10-1] along [001], in 60.5 Å² and 162 atoms; the film is strained by +4.6% and −3.6% in the plane and −0.2% along its normal", "values": {"electron_barrier_eV": -0.11, "hole_barrier_eV": 2.29, "work_of_separation_J_per_m2": 3.29, "shortest_distance_across_A": 1.99, "interface_dipole_eV": 0.58}, "standard_errors": {"electron_barrier_eV": 0.2, "hole_barrier_eV": 0.2, "interface_dipole_eV": 0.2}, "definitions": {"electron_barrier_eV": "The substrate's conduction edge less the Fermi level.", "hole_barrier_eV": "The Fermi level less the substrate's valence edge.", "work_of_separation_J_per_m2": "The energy to part the interface into two relaxed slabs, with the film still strained.", "shortest_distance_across_A": "The shortest distance between an atom of the substrate and one of the film.", "interface_dipole_eV": "How far joining raises the film's levels against the substrate's, from where a common vacuum level puts them.", "standard_errors": "Rough allowances for tied endings, a field in a slab, charge in r²SCAN's bands or a semimetal's gap on the k-mesh. They aren't statistical, and leave out the method's own error."}, "search": ["the learned potential PET-MAD, with D3's dispersion, relaxed 32 placings of 2 pairs of endings, and has a work of separation of 3.24 J/m² for this one", "InGa₃N₄ ends, before relaxing and in one cell of its face, in InGa₃N₄, InGa₃N₄ at 1.6 Å", "Ti₃AlC ends, before relaxing and in one cell of its face, in Ti₃Al, C at 1.2 Å, Ti₃Al at 2.4 Å", "InGa₃N₄'s indices are on its ordered cell's axes, and its (010) is the (11-20) face of its parent wurtzite"], "other_endings": ["in the same DFT with Ti₃AlC ending in C, Ti₃Al at 1.2 Å, C at 2.4 Å, which ranks 0.51 J/m² behind: electron barrier 0.14 eV, hole barrier 2.05 eV, dipole +1.24 eV and work of separation 2.78 J/m², with a bare work function of 5.37 eV for Ti₃AlC and C–N nearest across (its joined cell's furthest atom, of C, moved 0.89 Å; less sure, for charge in r²SCAN's own bands and the start of a reaction or of mixing)"], "bonding": "shortest distance across 1.99 Å (Al–N, the film's atom first); contacts within 1.17 times their covalent radii and 0.7 Å of both atoms' shortest: Al–N 1.7 per nm² at 1.99 Å, Ti–N 13.2 per nm² at 2.09–2.57 Å, Ti–Ga 9.9 per nm² at 2.51–2.99 Å, Al–In 1.7 per nm² at 2.57 Å, Ti–In 1.7 per nm² at 2.85 Å", "structure": {"cell_A": [[5.677, 0.0, 0.0], [0.051, 10.665, 0.0], [0.0, 0.0, 48.0]], "symbols": "In Ga Ga Ga N N N N In Ga Ga Ga N N N N In Ga Ga Ga N N N N In Ga Ga Ga N N N N In Ga Ga Ga N N N N In Ga Ga Ga N N N N In Ga Ga Ga N N N N In Ga Ga Ga N N N N In Ga Ga Ga N N N N In Ga Ga Ga N N N N In Ga Ga Ga N N N N In Ga Ga Ga N N N N In Ga Ga Ga N N N N In Ga Ga Ga N N N N C Ti Ti Ti Al C Ti Ti Ti Al C Ti Ti Ti Al C Ti Ti Ti Al C Ti Ti Ti Al C Ti Ti Ti Al C Ti Ti Ti Al C Ti Ti Ti Al C Ti Ti Ti Al C Ti Ti Ti Al", "substrate_atoms": 112, "positions_from_the_learned_potential_A": [[2.76, 5.26, 7.23], [1.18, 2.55, 7.53], [2.64, 10.59, 7.5], [1.16, 7.87, 7.58], [2.9, 3.23, 7.29], [0.99, 0.77, 7.08], [2.8, 8.75, 7.42], [0.87, 6.09, 7.23], [5.63, 0.02, 8.75], [3.83, 8.04, 8.89], [5.7, 5.36, 8.82], [3.82, 2.66, 8.87], [5.69, 8.57, 8.94], [3.92, 6.1, 8.78], [0.02, 3.35, 8.88], [3.65, 0.7, 8.89], [2.88, 5.35, 10.48], [0.97, 2.7, 10.55], [2.79, 0.01, 10.53], [0.98, 7.96, 10.56], [2.87, 3.22, 10.52], [1.02, 0.77, 10.46], [2.85, 8.67, 10.54], [0.86, 6.0, 10.5], [0.0, 0.0, 12.14], [3.82, 8.04, 12.14], [5.67, 5.35, 12.14], [3.78, 2.62, 12.14], [0.04, 8.54, 12.14], [3.91, 6.12, 12.14], [5.66, 3.35, 12.14], [3.67, 0.67, 12.14], [2.87, 5.33, 13.77], [0.95, 2.71, 13.77], [2.81, 0.02, 13.77], [0.97, 7.96, 13.77], [2.86, 3.21, 13.77], [1.05, 0.78, 13.77], [2.85, 8.68, 13.77], [0.86, 6.0, 13.77], [0.0, 0.0, 15.4], [3.82, 8.04, 15.4], [5.67, 5.35, 15.4], [3.78, 2.62, 15.4], [0.04, 8.54, 15.4], [3.91, 6.12, 15.4], [5.66, 3.35, 15.4], [3.67, 0.67, 15.4], [2.87, 5.33, 17.03], [0.95, 2.71, 17.03], [2.81, 0.02, 17.03], [0.97, 7.96, 17.03], [2.86, 3.21, 17.03], [1.05, 0.78, 17.03], [2.85, 8.68, 17.03], [0.86, 6.0, 17.03], [0.0, 0.0, 18.67], [3.82, 8.04, 18.67], [5.67, 5.35, 18.67], [3.78, 2.62, 18.67], [0.04, 8.54, 18.67], [3.91, 6.12, 18.67], [5.66, 3.35, 18.67], [3.67, 0.67, 18.67], [2.87, 5.33, 20.3], [0.95, 2.71, 20.3], [2.81, 0.02, 20.3], [0.97, 7.96, 20.3], [2.86, 3.21, 20.3], [1.05, 0.78, 20.3], [2.85, 8.68, 20.3], [0.86, 6.0, 20.3], [0.0, 0.0, 21.93], [3.82, 8.04, 21.93], [5.67, 5.35, 21.93], [3.78, 2.62, 21.93], [0.04, 8.54, 21.93], [3.91, 6.12, 21.93], [5.66, 3.35, 21.93], [3.67, 0.67, 21.93], [2.87, 5.33, 23.56], [0.95, 2.71, 23.56], [2.81, 0.02, 23.56], [0.97, 7.96, 23.56], [2.86, 3.21, 23.56], [1.05, 0.78, 23.56], [2.85, 8.68, 23.56], [0.86, 6.0, 23.56], [5.71, 10.65, 25.16], [3.81, 8.01, 25.15], [5.68, 5.35, 25.15], [3.78, 2.63, 25.14], [5.7, 8.54, 25.23], [3.91, 6.09, 25.27], [5.64, 3.35, 25.19], [3.66, 0.67, 25.21], [2.95, 5.35, 26.99], [0.92, 2.73, 26.77], [2.87, 10.65, 26.82], [0.94, 7.99, 26.86], [2.81, 3.23, 26.73], [1.06, 0.79, 26.78], [2.84, 8.64, 26.78], [0.93, 6.06, 26.72], [0.13, 0.21, 28.49], [3.7, 8.08, 28.44], [0.21, 5.35, 28.29], [3.62, 2.61, 28.34], [0.05, 8.49, 28.69], [4.06, 5.97, 28.87], [5.61, 3.39, 28.45], [3.62, 0.59, 28.5], [5.65, 1.3, 40.92], [4.27, 0.32, 39.97], [2.86, 8.27, 39.9], [1.37, 0.32, 39.97], [5.7, 8.3, 39.8], [2.86, 10.12, 38.73], [1.44, 9.23, 37.49], [2.82, 1.23, 37.51], [4.28, 9.23, 37.49], [5.66, 1.21, 37.5], [5.69, 8.32, 36.3], [4.27, 7.42, 35.12], [5.7, 10.09, 35.12], [1.43, 7.42, 35.12], [2.86, 10.09, 35.12], [5.65, 1.2, 33.95], [4.15, 0.31, 32.82], [2.93, 8.27, 32.7], [1.37, 0.19, 32.81], [0.06, 8.32, 32.69], [2.83, 10.04, 31.5], [1.53, 8.98, 30.25], [5.58, 6.69, 30.44], [4.47, 9.45, 30.46], [5.67, 1.31, 30.82], [2.84, 6.63, 40.92], [1.45, 5.65, 39.97], [5.67, 2.94, 39.9], [4.24, 5.66, 39.97], [2.83, 2.96, 39.8], [5.68, 4.78, 38.73], [4.26, 3.9, 37.49], [5.69, 6.56, 37.51], [1.41, 3.9, 37.49], [2.85, 6.54, 37.5], [2.83, 2.99, 36.3], [1.41, 2.09, 35.12], [2.84, 4.76, 35.12], [4.24, 2.09, 35.12], [5.68, 4.76, 35.12], [2.85, 6.52, 33.91], [1.52, 5.57, 32.65], [5.66, 3.03, 32.77], [4.34, 5.66, 32.78], [2.82, 2.97, 32.64], [5.69, 4.76, 31.47], [4.13, 4.12, 30.32], [2.8, 1.13, 30.34], [1.2, 3.73, 30.11], [2.7, 6.46, 30.29]], "relaxed_positions_A": [[2.76, 5.26, 7.23], [1.18, 2.55, 7.53], [2.64, 10.59, 7.5], [1.16, 7.87, 7.58], [2.9, 3.23, 7.29], [0.99, 0.77, 7.08], [2.8, 8.75, 7.42], [0.87, 6.09, 7.23], [5.63, 0.02, 8.75], [3.83, 8.04, 8.89], [5.7, 5.36, 8.82], [3.82, 2.66, 8.87], [5.69, 8.57, 8.94], [3.92, 6.1, 8.78], [0.02, 3.35, 8.88], [3.65, 0.7, 8.89], [2.88, 5.35, 10.48], [0.97, 2.7, 10.55], [2.79, 0.01, 10.53], [0.98, 7.96, 10.56], [2.87, 3.22, 10.52], [1.02, 0.77, 10.46], [2.85, 8.67, 10.54], [0.86, 6.0, 10.5], [0.0, 0.0, 12.14], [3.82, 8.04, 12.14], [5.67, 5.35, 12.14], [3.78, 2.62, 12.14], [0.04, 8.54, 12.14], [3.91, 6.12, 12.14], [5.66, 3.35, 12.14], [3.67, 0.67, 12.14], [2.87, 5.33, 13.77], [0.95, 2.71, 13.77], [2.81, 0.02, 13.77], [0.97, 7.96, 13.77], [2.86, 3.21, 13.77], [1.05, 0.78, 13.77], [2.85, 8.68, 13.77], [0.86, 6.0, 13.77], [0.0, 0.0, 15.4], [3.82, 8.04, 15.4], [5.67, 5.35, 15.4], [3.78, 2.62, 15.4], [0.04, 8.54, 15.4], [3.91, 6.12, 15.4], [5.66, 3.35, 15.4], [3.67, 0.67, 15.4], [2.87, 5.33, 17.03], [0.95, 2.71, 17.03], [2.81, 0.02, 17.03], [0.97, 7.96, 17.03], [2.86, 3.21, 17.03], [1.05, 0.78, 17.03], [2.85, 8.68, 17.03], [0.86, 6.0, 17.03], [0.0, 0.0, 18.67], [3.82, 8.04, 18.67], [5.67, 5.35, 18.67], [3.78, 2.62, 18.67], [0.04, 8.54, 18.67], [3.91, 6.12, 18.67], [5.66, 3.35, 18.67], [3.67, 0.67, 18.67], [2.87, 5.33, 20.3], [0.95, 2.71, 20.3], [2.81, 0.02, 20.3], [0.97, 7.96, 20.3], [2.86, 3.21, 20.3], [1.05, 0.78, 20.3], [2.85, 8.68, 20.3], [0.86, 6.0, 20.3], [0.0, 0.0, 21.93], [3.82, 8.04, 21.93], [5.67, 5.35, 21.93], [3.78, 2.62, 21.93], [0.04, 8.54, 21.93], [3.91, 6.12, 21.93], [5.66, 3.35, 21.93], [3.67, 0.67, 21.93], [2.87, 5.33, 23.56], [0.95, 2.71, 23.56], [2.81, 0.02, 23.56], [0.97, 7.96, 23.56], [2.86, 3.21, 23.56], [1.05, 0.78, 23.56], [2.85, 8.68, 23.56], [0.86, 6.0, 23.56], [5.72, 10.66, 25.19], [3.81, 8.01, 25.17], [5.68, 5.36, 25.17], [3.79, 2.63, 25.15], [5.71, 8.54, 25.22], [3.9, 6.08, 25.27], [5.65, 3.35, 25.16], [3.68, 0.67, 25.18], [2.96, 5.36, 27.03], [0.94, 2.74, 26.77], [2.89, 10.66, 26.8], [0.94, 7.99, 26.88], [2.83, 3.25, 26.7], [1.08, 0.8, 26.78], [2.84, 8.65, 26.76], [0.93, 6.05, 26.73], [0.18, 0.25, 28.55], [3.69, 8.11, 28.46], [0.2, 5.35, 28.34], [3.67, 2.63, 28.32], [0.08, 8.5, 28.69], [4.02, 6.01, 28.86], [5.66, 3.39, 28.41], [3.68, 0.64, 28.41], [5.67, 1.25, 40.96], [4.28, 0.27, 40.0], [2.87, 8.22, 39.94], [1.39, 0.27, 40.01], [5.72, 8.25, 39.84], [2.88, 10.07, 38.76], [1.46, 9.18, 37.53], [2.84, 1.18, 37.55], [4.29, 9.18, 37.53], [5.68, 1.16, 37.54], [5.71, 8.27, 36.34], [4.29, 7.37, 35.16], [5.72, 10.04, 35.16], [1.45, 7.37, 35.16], [2.88, 10.04, 35.16], [5.67, 1.16, 33.95], [4.16, 0.23, 32.85], [2.97, 8.22, 32.72], [1.4, 0.13, 32.82], [0.08, 8.25, 32.76], [2.83, 9.97, 31.49], [1.53, 8.94, 30.2], [5.65, 6.65, 30.48], [4.51, 9.38, 30.5], [5.69, 1.29, 30.89], [2.86, 6.58, 40.96], [1.47, 5.6, 40.0], [5.69, 2.89, 39.94], [4.25, 5.61, 40.01], [2.85, 2.91, 39.84], [5.69, 4.73, 38.76], [4.27, 3.84, 37.53], [5.7, 6.51, 37.55], [1.43, 3.85, 37.53], [2.87, 6.49, 37.54], [2.85, 2.94, 36.34], [1.42, 2.04, 35.16], [2.86, 4.71, 35.16], [4.26, 2.04, 35.16], [5.69, 4.71, 35.16], [2.86, 6.46, 33.94], [1.52, 5.51, 32.68], [5.66, 3.03, 32.85], [4.39, 5.62, 32.8], [2.83, 2.88, 32.67], [5.73, 4.7, 31.46], [4.14, 4.02, 30.37], [2.82, 1.01, 30.28], [1.23, 3.71, 30.11], [2.77, 6.4, 30.35]], "largest_force_eV_per_A": 0.042}, "notes_on_the_results": {"warnings": ["The Fermi level has reached r²SCAN's own conduction band, whose carriers hold it back, so the barriers are less sure. The edges are read just behind the relaxed atoms.", "A negative barrier's size isn't reliable, since the edges were corrected after the charge had settled, and the k-mesh misses the band's extremum. It means that there is little or no barrier, and that the other is about the gap."]}, "run_times": ["structure search with the learned potential PET-MAD and D3 (162 atoms): 450 s on 16 vCPUs (AMD EPYC).", "r²SCAN+rVV10 potentials and edges of a bulk crystal in our DFT code (8 atoms): 13 s on 16 vCPUs (AMD EPYC).", "HSE06 band edges of a bulk crystal in our DFT code (8 atoms): 9 s on 16 vCPUs (Intel Xeon).", "r²SCAN+rVV10 relaxation of a slab in our DFT code, 5 runs (50 to 162 atoms): 96 to 1,088 s each on 16 vCPUs (Intel Xeon).", "r²SCAN+rVV10 single point of a slab in our DFT code, 2 runs (162 atoms): 200 to 217 s each on 60 vCPUs (AMD EPYC).", "r²SCAN+rVV10 single point of a slab in our DFT code, 3 runs (50 to 112 atoms): 60 to 165 s each on 16 vCPUs (Intel Xeon)."]}